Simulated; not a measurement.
{"formula": "BaSi2P2", "space_group": "P4_2mc", "property": "effective masses", "method": {"name": "r²SCAN without spin–orbit coupling or phonons, as the bare bands' conductivity masses, averaged over each edge's carriers at 300 K", "program": "The DFT code and BoltzTraP2 26.3.1", "known_error": "In our tests against HSE06 with spin–orbit coupling, r²SCAN's mean masses were 8% off for the electrons of 12 semiconductors and 13% off for the holes of nine, which were mostly too light."}, "notes": ["A carrier's mass is the harmonic mean over directions.", "The distance to the next band is the least at one k-point, among the states within 0.1 eV of the edge."], "values": {"electron_mass_mₑ": 0.57, "electron_masses_by_direction_mₑ": {"in the ab plane": 0.43, "along c": 1.5}, "electron_density_of_states_mass_mₑ": 1.5, "effective_density_of_conduction_states_at_300_K_per_cm3": 4.6e+19, "conduction_bottom_at": "R", "distance_to_the_next_conduction_band_eV": 0.17, "hole_mass_mₑ": 0.35, "hole_masses_by_direction_mₑ": {"in the ab plane": 0.36, "along c": 0.33}, "hole_density_of_states_mass_mₑ": 0.33, "effective_density_of_valence_states_at_300_K_per_cm3": 4.8e+18, "valence_top_at": "Γ", "distance_to_the_next_valence_band_eV": 0.68}, "structure": {"cell": {"a": 7.509, "c": 8.347}, "sites": [["Ba", "2a", 0, 0, 0], ["Ba", "2c", 0, 0.5, 0.0302], ["Si", "4e", 0.1671, 0.5, 0.6136], ["Si", "4e", 0.3347, 0.5, 0.3704], ["P", "8f", 0.2382, 0.257, 0.7578]], "relaxed_in": "r²SCAN", "starting_structure": "a guess, made by putting other elements into another crystal's structure, and relaxing or resizing it with learned potentials"}, "ground_state": {"method": "r²SCAN", "program": "dft", "energy_above_hull_meV_per_atom": 0, "magnetic_order": "none"}, "notes_on_the_results": {"notes": ["The remaining notes are on the crystal's structure and ground state.", "At its size, the gap in r²SCAN is typically 20 to 40% too narrow, by our tests, and can be under half the real one."]}, "run_times": {"this_property": ["r²SCAN single point with band energies, 6 runs (20 atoms, 48 k-points): from 11 s (bands at 20 k-points) to 60 s (bands at 320 k-points) on 16 vCPUs (AMD EPYC), summing to 4.3 min.", "r²SCAN single point with band energies (20 atoms, 48 k-points, bands at 1 k-point): 17 s on 4 vCPUs (AMD EPYC).", "BoltzTraP2, band interpolation and Boltzmann transport (20 atoms, 3 bands, 538 irreducible k-points): 8 s on 4 vCPUs (Intel Xeon).", "Together these used 70 vCPU-minutes."]}}